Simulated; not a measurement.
{"series": "Single impacts of Ar at 50 eV on β-Si₃N₄(0001), along the normal, aimed at a point 0.1 Å from the highest atom of the first element in the host's formula", "what_changes": "the surface's ending or coverage, and with it the atoms at the aim", "about": "These values are gathered from the members' own records, and the series may have further members that aren't given here. A pair of members is compared in the methods that have both. The methods disagree on it if two put it in opposite orders, each by more than any stated margin, and it's otherwise too close to tell if one is within that margin. Signs are counted likewise. A percentage is null where the mean size is within the margin. Agreement between methods doesn't show that they're right.", "quantities": [{"quantity": "the share of its energy that the projectile takes away, in %", "methods_and_checks": ["Each value is from one trajectory of a neutral atom into a slab at rest, by Born–Oppenheimer dynamics in VASP in the functional that is named. It hasn't been checked against measurements. The periodic cells are small, which can change what leaves and the damage. Such cells were tested against much larger ones with Ar, on a learned potential. Where either cell lost an atom off its top, both lost as many in about 70%. The counts of broken bonds differed by 28% of their mean. Bonds are judged by distance."], "members": [{"member": "a rearranged form of bare β-Si₃N₄(0001)", "note": "In r²SCAN: The Ar is reflected, and keeps 1.93 eV (3.9% of its energy). Nothing else leaves within 392 fs. Once relaxed, atoms of the slab that have moved by over 1 Å: 2 Si and 1 N (the deepest began 0.7 Å beneath the host's top). The furthest move is 4.75 Å. Bonds between its remaining atoms that are broken: 4 Si–N. New ones: 1 Si–N (1.82 Å). Its own record lists a doubt.", "r²SCAN": 3.9}, {"member": "β-Si₃N₄(0001) with 6.0 F and 6.0 NH per nm²", "note": "In r²SCAN: The Ar is reflected, and keeps 2.97 eV (5.9% of its energy). Nothing else leaves within 384 fs. Once relaxed, atoms of the slab that have moved by over 1 Å: 1 F (it began 1.2 Å above the host's top). The furthest move is 3.14 Å. Bonds between its remaining atoms that are broken: 1 Si–F and 1 N–H. New ones: 1 F–H (1.07 Å). Still in the cell, but no longer within a bond's length of the slab: HF. Its own record lists a doubt.", "r²SCAN": 5.9}, {"member": "β-Si₃N₄(0001) with 6.0 NH₂ and 6.0 NH per nm²", "note": "In r²SCAN: The Ar is reflected, and keeps 3.25 eV (6.5% of its energy). Nothing else leaves within 292 fs. Once relaxed, atoms of the slab that have moved by over 1 Å: 1 Si, 1 N and 7 H (the deepest began 1.4 Å beneath the host's top). The furthest move is 3.85 Å. Bonds between its remaining atoms that are broken: 3 N–H and 1 Si–N. New ones: 3 N–H and 1 Si–N (1.04 to 1.72 Å). Its own record lists a doubt.", "r²SCAN": 6.5}, {"member": "β-Si₃N₄(0001) with 6.0 OH and 6.0 NH per nm²", "note": "In r²SCAN: The Ar is reflected, and keeps 3.64 eV (7.3% of its energy). Knocked off the top: H₂O. Once relaxed, atoms of the slab that have moved by over 1 Å: 1 H (it began 1.1 Å above the host's top). The furthest move is 1.75 Å. Bonds between its remaining atoms that are broken: none. New ones: none.", "r²SCAN": 7.3}, {"member": "β-Si₃N₄(0001) with 6.0 NH₂ and 6.0 NH per nm², after adding 2.7 HCl per nm²", "note": "In r²SCAN: The Ar hasn't left by the end, when it's 5.9 Å beneath the host's top, with 0.6 eV of kinetic energy. Knocked out through the back: H. The impact reaches the slab's back, so the slab wasn't relaxed. Its own record lists a doubt."}, {"member": "β-Si₃N₄(0001) with 6.0 NH₂ and 6.0 NH per nm², after 4.0 exchanges per nm² of NH₂ for Cl", "note": "In r²SCAN: The Ar is reflected, and keeps 2.62 eV (5.2% of its energy). Knocked off the top: H₂. Once relaxed, atoms of the slab that have moved by over 1 Å: 1 Si, 3 N and 1 H (the deepest began 1.5 Å beneath the host's top), of which 1 took a like atom's place. The furthest move is 3.50 Å. Bonds between its remaining atoms that are broken: 2 Si–N. New ones: 3 Si–N and 1 N–N (1.45 to 2.26 Å). Its own record lists a doubt.", "r²SCAN": 5.2}, {"member": "β-Si₃N₄(0001) with 6.0 NH₂ and 6.0 NH per nm², after 4.0 exchanges per nm² of NH₂ for F", "note": "In r²SCAN: The Ar is reflected, and keeps 3.03 eV (6.1% of its energy). Knocked off the top: H₂. Once relaxed, atoms of the slab that have moved by over 1 Å: 1 N and 1 H (the deepest began 0.8 Å beneath the host's top). The furthest move is 2.09 Å. Bonds between its remaining atoms that are broken: 1 Si–N. New ones: 1 Si–N and 1 N–N (1.40 to 1.71 Å). Its own record lists a doubt.", "r²SCAN": 6.1}, {"member": "β-Si₃N₄(0001) with 6.0 NH₂ and 6.0 NH per nm², after adding 5.3 HCl per nm²", "note": "In r²SCAN: The Ar hasn't left by the end, when it's 5.9 Å above the host's top, with 1.3 eV of kinetic energy. Once relaxed it lies 5.6 Å above the host's top, 5.36 Å from the nearest H. Knocked off the top: NH₃ (from the loose NH₄). Once relaxed, atoms of the slab that have moved by over 1 Å: 3 Cl, 2 N and 13 H (the deepest began 0.1 Å above the host's top), of which 4 took a like atom's place (3 with no change of bonds, as when a group turns). The furthest move is 6.35 Å. Bonds between its remaining atoms that are broken: none. New ones: 1 Cl–H (1.38 Å). Its own record lists a doubt."}, {"member": "β-Si₃N₄(0001) with 6.0 NH₂ and 6.0 NH per nm², after 6.0 exchanges per nm² of NH₂ for Cl", "note": "In r²SCAN: The Ar is reflected, and keeps 3.05 eV (6.1% of its energy). Knocked off the top: Cl. Knocked clear, but skimming along the surface, with its fate open: Cl. Once relaxed, the slab's remaining atoms are within 0.1 Å of their places, and no bond between them is broken or new. Its own record lists a doubt.", "r²SCAN": 6.1}]}, {"quantity": "the projectile's greatest depth beneath the top layer of Si atoms, in Å", "methods_and_checks": ["Each value is from one trajectory of a neutral atom into a slab at rest, by Born–Oppenheimer dynamics in VASP in the functional that is named. It hasn't been checked against measurements. That layer's height is the one above which the slab at rest has about one such atom per 30 Å²."], "members": [{"member": "a rearranged form of bare β-Si₃N₄(0001)", "note": "Its highest Si, which is bonded to 4 N, lies 0.1 Å above that layer, and its highest atom of any kind 0.7 Å. Its own record lists a doubt.", "r²SCAN": -1.01}, {"member": "β-Si₃N₄(0001) with 6.0 F and 6.0 NH per nm²", "note": "Its highest Si, which is bonded to 3 N and 1 F, lies 0.0 Å above that layer, and its highest atom of any kind 1.3 Å. Its own record lists a doubt.", "r²SCAN": -1.06}, {"member": "β-Si₃N₄(0001) with 6.0 NH₂ and 6.0 NH per nm²", "note": "Its highest Si, which is bonded to 4 N, lies 0.0 Å above that layer, and its highest atom of any kind 2.3 Å. Its own record lists a doubt.", "r²SCAN": -1.0}, {"member": "β-Si₃N₄(0001) with 6.0 OH and 6.0 NH per nm²", "note": "Its highest Si, which is bonded to 3 N and 1 O, lies 0.0 Å above that layer, and its highest atom of any kind 1.3 Å.", "r²SCAN": -1.04}, {"member": "β-Si₃N₄(0001) with 6.0 NH₂ and 6.0 NH per nm², after adding 2.7 HCl per nm²", "note": "Its highest Si, which is bonded to 4 N, lies 0.0 Å above that layer, and its highest atom of any kind 5.8 Å. Its own record lists a doubt.", "r²SCAN": 4.46}, {"member": "β-Si₃N₄(0001) with 6.0 NH₂ and 6.0 NH per nm², after 4.0 exchanges per nm² of NH₂ for Cl", "note": "Its highest Si, which is bonded to 4 N, lies 0.0 Å above that layer, and its highest atom of any kind 2.3 Å. Its own record lists a doubt.", "r²SCAN": -1.02}, {"member": "β-Si₃N₄(0001) with 6.0 NH₂ and 6.0 NH per nm², after 4.0 exchanges per nm² of NH₂ for F", "note": "Its highest Si, which is bonded to 4 N, lies 0.1 Å above that layer, and its highest atom of any kind 2.3 Å. Its own record lists a doubt.", "r²SCAN": -1.04}, {"member": "β-Si₃N₄(0001) with 6.0 NH₂ and 6.0 NH per nm², after adding 5.3 HCl per nm²", "note": "Its highest Si, which is bonded to 4 N, lies 0.1 Å above that layer, and its highest atom of any kind 5.7 Å. Its own record lists a doubt.", "r²SCAN": -0.93}, {"member": "β-Si₃N₄(0001) with 6.0 NH₂ and 6.0 NH per nm², after 6.0 exchanges per nm² of NH₂ for Cl", "note": "Its highest Si, which is bonded to 1 Cl and 3 N, lies 0.0 Å above that layer, and its highest atom of any kind 1.8 Å. Its own record lists a doubt.", "r²SCAN": -0.7}]}, {"quantity": "the greatest kinetic energy of any of the slab's atoms, in eV", "methods_and_checks": ["Each value is from one trajectory of a neutral atom into a slab at rest, by Born–Oppenheimer dynamics in VASP in the functional that is named. It hasn't been checked against measurements."], "members": [{"member": "a rearranged form of bare β-Si₃N₄(0001)", "note": "Its own record lists a doubt.", "r²SCAN": 24.11}, {"member": "β-Si₃N₄(0001) with 6.0 F and 6.0 NH per nm²", "note": "Its own record lists a doubt.", "r²SCAN": 16.36}, {"member": "β-Si₃N₄(0001) with 6.0 NH₂ and 6.0 NH per nm²", "note": "Its own record lists a doubt.", "r²SCAN": 10.0}, {"member": "β-Si₃N₄(0001) with 6.0 OH and 6.0 NH per nm²", "r²SCAN": 12.95}, {"member": "β-Si₃N₄(0001) with 6.0 NH₂ and 6.0 NH per nm², after adding 2.7 HCl per nm²", "note": "Its own record lists a doubt.", "r²SCAN": 12.07}, {"member": "β-Si₃N₄(0001) with 6.0 NH₂ and 6.0 NH per nm², after 4.0 exchanges per nm² of NH₂ for Cl", "note": "Its own record lists a doubt.", "r²SCAN": 12.08}, {"member": "β-Si₃N₄(0001) with 6.0 NH₂ and 6.0 NH per nm², after 4.0 exchanges per nm² of NH₂ for F", "note": "Its own record lists a doubt.", "r²SCAN": 11.25}, {"member": "β-Si₃N₄(0001) with 6.0 NH₂ and 6.0 NH per nm², after adding 5.3 HCl per nm²", "note": "Its own record lists a doubt.", "r²SCAN": 18.32}, {"member": "β-Si₃N₄(0001) with 6.0 NH₂ and 6.0 NH per nm², after 6.0 exchanges per nm² of NH₂ for Cl", "note": "Its own record lists a doubt.", "r²SCAN": 19.12}]}, {"quantity": "the potential energy at the step with the greatest force on the projectile, in eV", "methods_and_checks": ["Single points in VASP on structures from one r²SCAN trajectory for each member, counted from the slab at rest and the projectile far away. All the methods share those structures, and what an impact leaves is partly chance, so their agreement doesn't make a jump between members a trend. No such energy has been checked against a measurement."], "members": [{"member": "a rearranged form of bare β-Si₃N₄(0001)", "note": "Its own record lists a doubt.", "r²SCAN": 26.51, "r²SCAN+rVV10": 26.36, "PBEsol": 25.78, "RPBE": 27.27}, {"member": "β-Si₃N₄(0001) with 6.0 F and 6.0 NH per nm²", "note": "Its own record lists a doubt.", "r²SCAN": 18.96, "r²SCAN+rVV10": 18.77, "PBEsol": 17.98, "RPBE": 19.63}, {"member": "β-Si₃N₄(0001) with 6.0 NH₂ and 6.0 NH per nm²", "note": "Its own record lists a doubt.", "r²SCAN": 23.57, "r²SCAN+rVV10": 23.33, "PBEsol": 22.09, "RPBE": 24.15}, {"member": "β-Si₃N₄(0001) with 6.0 OH and 6.0 NH per nm²", "r²SCAN": 21.67, "r²SCAN+rVV10": 21.47, "PBEsol": 20.56, "RPBE": 22.36}, {"member": "β-Si₃N₄(0001) with 6.0 NH₂ and 6.0 NH per nm², after adding 2.7 HCl per nm²", "note": "Its own record lists a doubt.", "r²SCAN": 15.01, "r²SCAN+rVV10": 14.83, "PBEsol": 14.04, "RPBE": 15.36}, {"member": "β-Si₃N₄(0001) with 6.0 NH₂ and 6.0 NH per nm², after 4.0 exchanges per nm² of NH₂ for Cl", "note": "Its own record lists a doubt.", "r²SCAN": 23.8, "r²SCAN+rVV10": 23.58, "PBEsol": 22.48, "RPBE": 24.51}, {"member": "β-Si₃N₄(0001) with 6.0 NH₂ and 6.0 NH per nm², after 4.0 exchanges per nm² of NH₂ for F", "note": "Its own record lists a doubt.", "r²SCAN": 22.8, "r²SCAN+rVV10": 22.58, "PBEsol": 21.54, "RPBE": 23.49}, {"member": "β-Si₃N₄(0001) with 6.0 NH₂ and 6.0 NH per nm², after adding 5.3 HCl per nm²", "note": "Its own record lists a doubt.", "r²SCAN": 10.21, "r²SCAN+rVV10": 10.11, "PBEsol": 9.56, "RPBE": 10.37}, {"member": "β-Si₃N₄(0001) with 6.0 NH₂ and 6.0 NH per nm², after 6.0 exchanges per nm² of NH₂ for Cl", "note": "Its own record lists a doubt.", "r²SCAN": 16.18, "r²SCAN+rVV10": 16.04, "PBEsol": 15.25, "RPBE": 16.24, "HSE06": 16.18}], "agreement": {"margin": 0.2, "all methods": {"on_each_member's_sign": {"agree": 9, "disagree": 0}, "on_each_pair's_order": {"agree": 36, "disagree": 0}}, "r²SCAN+rVV10 against r²SCAN": {"on_each_member's_sign": {"agree": 9, "disagree": 0}, "on_each_pair's_order": {"agree": 36, "disagree": 0}, "mean_difference": -0.182, "mean_absolute_difference_as_percent_of_the_mean_size": 0.9, "mean_absolute_difference_in_changes_between_members_as_percent_of_their_mean_size": 0.9}, "PBEsol against r²SCAN": {"on_each_member's_sign": {"agree": 9, "disagree": 0}, "on_each_pair's_order": {"agree": 36, "disagree": 0}, "mean_difference": -1.05, "mean_absolute_difference_as_percent_of_the_mean_size": 5.3, "mean_absolute_difference_in_changes_between_members_as_percent_of_their_mean_size": 5.3}, "RPBE against r²SCAN": {"on_each_member's_sign": {"agree": 9, "disagree": 0}, "on_each_pair's_order": {"agree": 36, "disagree": 0}, "mean_difference": 0.519, "mean_absolute_difference_as_percent_of_the_mean_size": 2.6, "mean_absolute_difference_in_changes_between_members_as_percent_of_their_mean_size": 4.8}}}, {"quantity": "the lasting energy of the relaxed slab and of all that left it, in eV", "methods_and_checks": ["Single points in VASP on structures from one r²SCAN trajectory for each member, counted from the slab at rest and the projectile far away. All the methods share those structures, and what an impact leaves is partly chance, so their agreement doesn't make a jump between members a trend. No such energy has been checked against a measurement. The periodic cells are small, which can change what leaves and the damage. Such cells were tested against much larger ones with Ar, on a learned potential. Where either cell lost an atom off its top, both lost as many in about 70%. The counts of broken bonds differed by 28% of their mean. Bonds are judged by distance."], "members": [{"member": "a rearranged form of bare β-Si₃N₄(0001)", "note": "Its own record lists a doubt.", "r²SCAN": 4.36, "r²SCAN+rVV10": 4.45, "PBEsol": 4.84, "RPBE": 3.98}, {"member": "β-Si₃N₄(0001) with 6.0 F and 6.0 NH per nm²", "note": "Its own record lists a doubt.", "r²SCAN": 4.19, "r²SCAN+rVV10": 4.18, "PBEsol": 3.78, "RPBE": 3.79}, {"member": "β-Si₃N₄(0001) with 6.0 NH₂ and 6.0 NH per nm²", "note": "Its own record lists a doubt.", "r²SCAN": 5.47, "r²SCAN+rVV10": 5.54, "PBEsol": 5.14, "RPBE": 4.93}, {"member": "β-Si₃N₄(0001) with 6.0 OH and 6.0 NH per nm²", "r²SCAN": 4.17, "r²SCAN+rVV10": 4.31, "PBEsol": 4.04, "RPBE": 3.38}, {"member": "β-Si₃N₄(0001) with 6.0 NH₂ and 6.0 NH per nm², after adding 2.7 HCl per nm²", "note": "The impact reaches the slab's back, so the slab wasn't relaxed. Its own record lists a doubt."}, {"member": "β-Si₃N₄(0001) with 6.0 NH₂ and 6.0 NH per nm², after 4.0 exchanges per nm² of NH₂ for Cl", "note": "Its own record lists a doubt.", "r²SCAN": 7.96, "r²SCAN+rVV10": 7.94, "PBEsol": 7.19, "RPBE": 7.26}, {"member": "β-Si₃N₄(0001) with 6.0 NH₂ and 6.0 NH per nm², after 4.0 exchanges per nm² of NH₂ for F", "note": "Its own record lists a doubt.", "r²SCAN": 6.24, "r²SCAN+rVV10": 6.27, "PBEsol": 5.88, "RPBE": 5.78}, {"member": "β-Si₃N₄(0001) with 6.0 NH₂ and 6.0 NH per nm², after adding 5.3 HCl per nm²", "note": "Its own record lists a doubt.", "r²SCAN": 1.01, "r²SCAN+rVV10": 1.25, "PBEsol": 1.09, "RPBE": 0.41}, {"member": "β-Si₃N₄(0001) with 6.0 NH₂ and 6.0 NH per nm², after 6.0 exchanges per nm² of NH₂ for Cl", "note": "It's left out, since something that couldn't get away along the normal was taken out. Its own record lists a doubt."}], "agreement": {"margin": 0.3, "all methods": {"on_each_member's_sign": {"agree": 7, "disagree": 0}, "on_each_pair's_order": {"agree": 17, "disagree": 0, "too_close_to_tell": 4}}, "r²SCAN+rVV10 against r²SCAN": {"on_each_member's_sign": {"agree": 7, "disagree": 0}, "on_each_pair's_order": {"agree": 18, "disagree": 0, "too_close_to_tell": 3}, "mean_difference": 0.0771, "mean_absolute_difference_as_percent_of_the_mean_size": 1.8, "mean_absolute_difference_in_changes_between_members_as_percent_of_their_mean_size": 4.3}, "PBEsol against r²SCAN": {"on_each_member's_sign": {"agree": 7, "disagree": 0}, "on_each_pair's_order": {"agree": 17, "disagree": 0, "too_close_to_tell": 4}, "mean_difference": -0.206, "mean_absolute_difference_as_percent_of_the_mean_size": 7.7, "mean_absolute_difference_in_changes_between_members_as_percent_of_their_mean_size": 18.9}, "RPBE against r²SCAN": {"on_each_member's_sign": {"agree": 7, "disagree": 0}, "on_each_pair's_order": {"agree": 18, "disagree": 0, "too_close_to_tell": 3}, "mean_difference": -0.553, "mean_absolute_difference_as_percent_of_the_mean_size": 11.6, "mean_absolute_difference_in_changes_between_members_as_percent_of_their_mean_size": 7.5}}}]}